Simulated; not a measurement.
{"formula": "Ti5Mn2Ga", "space_group": "I4/mmm", "property": "Bader charges", "method": {"name": "r²SCAN, with Bader's analysis of the density", "program": "our DFT code", "known_error": "In our tests on over 100 crystals, our DFT code's and VASP's mean charges of an element differed by 0.01 e in the median, and by about 0.3 e at most, in perchlorates, where our DFT code's match a calculation with all the electrons."}, "notes": ["Sites are numbered by element in the order of the structure's list, and are given only where an element's atoms differ by 0.05 e or more.", "A Bader charge is not an oxidation state: in a salt it's usually smaller, and in an alloy it also counts how the atoms share the space.", "Our own script averages the atoms' charges, and gives any maximum of the density on a bond between two like atoms of a non-metal or metalloid to those atoms.", "Electrons between the atoms, as in an electride, count as an atom's unless the density has a maximum there.", "The remaining notes are on the crystal's structure and ground state.", "r²SCAN can give a metal moments that are too large, or that the real one lacks, and can choose the wrong order."], "values": {"mean_charges_e": {"Ti": 0.91, "Mn": -1.44, "Ga": -1.67}, "charges_of_unlike_sites_e": {"Ti1": 0.58, "Ti2": 0.99}, "mean_basin_volumes_Å3": {"Ti": 12.1, "Mn": 17.9, "Ga": 23.5}}, "structure": {"cell": {"a": 4.278, "c": 13.083}, "sites": [["Ti", "2a", 0, 0, 0], ["Ti", "8g", 0, 0.5, 0.1415], ["Mn", "4e", 0, 0, 0.2476], ["Ga", "2b", 0, 0, 0.5]], "relaxed_in": "r²SCAN", "starting_structure": "a guess, made by putting other elements into another crystal's structure, and relaxing or resizing it with learned potentials"}, "ground_state": {"method": "r²SCAN", "program": "our DFT code", "energy_above_hull_meV_per_atom": 20, "magnetic_order": "ferrimagnetic"}, "run_times": {"this_property": ["Our DFT code, r²SCAN single point with Bader charges (8 atoms, 800 k-points, spin-polarised): 82 s on 4 vCPUs (AMD EPYC)."]}}